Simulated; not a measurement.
{"series": "Local modes of N_Se–Ta_W in bulk 2H-WSe₂, by charge", "what_changes": "the charge", "about": "These values are gathered from the members' own records, and the series may have further members that aren't given here. A pair of members is compared in the methods that have both. The methods disagree on it if two put it in opposite orders, each by more than any stated margin, and it's otherwise too close to tell if one is within that margin. Signs are counted likewise. A percentage is null where the mean size is within the margin. Agreement between methods doesn't show that they're right.", "quantities": [{"quantity": "the harmonic wavenumber of the highest local vibrational mode of the defect's light atoms and their neighbours, in cm⁻¹", "methods_and_checks": ["Plane-wave PAW DFT in VASP, by finite displacements, in cells of 64 to 224 sites. Each method relaxes the defect itself, on one fixed lattice. A mode counts as local only outside the host's phonon bands, so a defect with none may still vibrate faster than one whose mode lies in a gap between them. Another method's value is for the mode that is highest in r²SCAN, though it may not be that method's own highest. It's r²SCAN's value times their ratio, which may be from a smaller cell or fewer k-points. A small v is a vacancy. For modes of heavier atoms, r²SCAN passed a check against 45 measured lines in semiconductors, with none in an oxide. It found no mode for one. Its harmonic values of the rest were 2.0% off on average and 9% at worst, and its changes between defects in one host were 8% off, with the right sign in 269 of the 270 that were over 3%. HSE06 was about 2% off, and PBEsol and RPBE 3 to 4% too low."], "members": [{"member": "-1", "note": "In r²SCAN it lies 91% above the host's phonon bands. The light atom with the largest share is N (97%), which is nearest to W at 2.00 Å and W at 2.01 Å.", "r²SCAN": 599.0, "HSE06": 603.0, "PBEsol": 593.0, "RPBE": 582.0}, {"member": "0", "note": "In r²SCAN it lies 97% above the host's phonon bands. The light atom with the largest share is N (96%), which is nearest to W at 1.99 Å and W at 1.99 Å.", "r²SCAN": 616.0, "HSE06": 624.0, "PBEsol": 609.0, "RPBE": 596.0}], "agreement": {"margin": 10.0, "all methods": {"on_each_member's_sign": {"agree": 2, "disagree": 0}, "on_each_pair's_order": {"agree": 1, "disagree": 0}}, "HSE06 against r²SCAN": {"on_each_member's_sign": {"agree": 2, "disagree": 0}, "on_each_pair's_order": {"agree": 1, "disagree": 0}, "mean_difference": 6.0, "mean_absolute_difference_as_percent_of_the_mean_size": 1.0, "mean_absolute_difference_in_changes_between_members_as_percent_of_their_mean_size": 23.5}, "PBEsol against r²SCAN": {"on_each_member's_sign": {"agree": 2, "disagree": 0}, "on_each_pair's_order": {"agree": 1, "disagree": 0}, "mean_difference": -6.5, "mean_absolute_difference_as_percent_of_the_mean_size": 1.1, "mean_absolute_difference_in_changes_between_members_as_percent_of_their_mean_size": 5.9}, "RPBE against r²SCAN": {"on_each_member's_sign": {"agree": 2, "disagree": 0}, "on_each_pair's_order": {"agree": 1, "disagree": 0}, "mean_difference": -18.5, "mean_absolute_difference_as_percent_of_the_mean_size": 3.0, "mean_absolute_difference_in_changes_between_members_as_percent_of_their_mean_size": 17.6}}}]}